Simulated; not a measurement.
{"series": "Diffusion of F as an interstitial along interfaces of RuAl (CsCl type)", "what_changes": "the liner or cap", "about": "These values are gathered from the members' own records, and the series may have further members that aren't given here. A pair of members is compared in the methods that have both. The methods disagree on it if two put it in opposite orders, each by more than any stated margin, and it's otherwise too close to tell if one is within that margin. Signs are counted likewise. A percentage is null where the mean size is within the margin. Agreement between methods doesn't show that they're right.", "quantities": [{"quantity": "migration barrier in the easiest direction, in eV", "methods_and_checks": ["r²SCAN forms and saddles in the DFT code, from a learned potential's search, with the other methods as single points on those structures, scaled to their own lattices. They're at 0 K, with one defect in a small periodic cell. Each migration barrier counts from the lowest state in its own cell, so an interface that binds the mover can have a higher one than the crystal and still carry more. A migration barrier leaves out the cost of forming the defect. Antisites weren't sought beside a guest, while one of the host's own defects stands for any small group that was found with that atom less or more. Guests weren't tried inside the liner or cap. This sort missed its lab check, of activation energies along wires' interfaces. Differences between liners or caps were off by 0.39 eV, or 128% of their measured size. Real liners and caps are often amorphous, and ours are crystals."], "members": [{"member": "coincidence interface of RuAl(110) with N-terminated TiN(111)", "note": "For F as an interstitial, at the interface: the host can rebuild around it into a structure that is 1.37 eV lower in r²SCAN, at the relaxations' settings. That was set aside, so its forms here are only metastable, and a route through rebuilt ones might have a lower top. For F as an interstitial, at the interface: its lowest form also has Ru of the clean cell over 0.7 Å from any site, as when the guest pushes an atom aside or takes its place, or the other material flexes.", "r²SCAN": 1.4, "PBEsol": 1.44, "RPBE": 1.35}, {"member": "coincidence interface of RuAl(110) with O-terminated α-quartz SiO2(0001)", "note": "For F as an interstitial, at the interface: in r²SCAN, the cell without the defect is magnetic, which may be an artefact. For F as an interstitial, at the interface: the final single point at its lowest form is magnetic, which lowers it by 0.13 eV in r²SCAN, and it wasn't relaxed in that state. For F as an interstitial, at the interface: the final single point at its highest point along [001] is magnetic, which lowers it by 0.10 eV in r²SCAN, and it wasn't relaxed in that state. The clean interface already has Ru on sites of the crystal's Al (2.4 to 2.6 Å from the plane). Sites here are named by their atoms in the clean cell. So a guest or vacancy in such an atom's place is really on the other sublattice, and its binding includes that antisite's removal, while the other element in its place restores the crystal's order.", "r²SCAN": 1.76, "PBEsol": 1.81, "RPBE": 1.63}, {"member": "coincidence interface of RuAl(110) with Si-terminated 3C-SiC(111)", "r²SCAN": 1.92, "PBEsol": 1.68, "RPBE": 1.59}, {"member": "coincidence interface of RuAl(110) with Ta-terminated WC-type TaN(0001)", "r²SCAN": 1.52, "PBEsol": 1.38, "RPBE": 1.4}, {"member": "coincidence interface of RuAl(110) with Ti-terminated TiN(111)", "r²SCAN": 1.72, "PBEsol": 1.51, "RPBE": 1.49}], "agreement": {"margin": 0.05, "all methods": {"on_each_member's_sign": {"agree": 5, "disagree": 0}, "on_each_pair's_order": {"agree": 7, "disagree": 2, "too_close_to_tell": 1}}, "PBEsol against r²SCAN": {"on_each_member's_sign": {"agree": 5, "disagree": 0}, "on_each_pair's_order": {"agree": 7, "disagree": 2, "too_close_to_tell": 1}, "mean_difference": -0.1, "mean_absolute_difference_as_percent_of_the_mean_size": 8.2, "mean_absolute_difference_in_changes_between_members_as_percent_of_their_mean_size": 64.8}, "RPBE against r²SCAN": {"on_each_member's_sign": {"agree": 5, "disagree": 0}, "on_each_pair's_order": {"agree": 7, "disagree": 0, "too_close_to_tell": 3}, "mean_difference": -0.172, "mean_absolute_difference_as_percent_of_the_mean_size": 10.3, "mean_absolute_difference_in_changes_between_members_as_percent_of_their_mean_size": 52.3}}}, {"quantity": "segregation energy of the lowest state, in eV (negative where it's bound)", "methods_and_checks": ["r²SCAN forms and saddles in the DFT code, from a learned potential's search, with the other methods as single points on those structures, scaled to their own lattices. They're at 0 K, with one defect in a small periodic cell. Each migration barrier counts from the lowest state in its own cell, so an interface that binds the mover can have a higher one than the crystal and still carry more. A migration barrier leaves out the cost of forming the defect. Antisites weren't sought beside a guest, while one of the host's own defects stands for any small group that was found with that atom less or more. Guests weren't tried inside the liner or cap. This sort missed its lab check, of activation energies along wires' interfaces. Differences between liners or caps were off by 0.39 eV, or 128% of their measured size. Real liners and caps are often amorphous, and ours are crystals."], "members": [{"member": "coincidence interface of RuAl(110) with N-terminated TiN(111)", "note": "For F as an interstitial, at the interface: the host can rebuild around it into a structure that is 1.37 eV lower in r²SCAN, at the relaxations' settings. That was set aside, so its forms here are only metastable, and a route through rebuilt ones might have a lower top. For F as an interstitial, at the interface: its lowest form also has Ru of the clean cell over 0.7 Å from any site, as when the guest pushes an atom aside or takes its place, or the other material flexes.", "r²SCAN": -1.71, "PBEsol": -1.89, "RPBE": -1.69}, {"member": "coincidence interface of RuAl(110) with O-terminated α-quartz SiO2(0001)", "note": "For F as an interstitial, at the interface: in r²SCAN, the cell without the defect is magnetic, which may be an artefact. For F as an interstitial, at the interface: the final single point at its lowest form is magnetic, which lowers it by 0.13 eV in r²SCAN, and it wasn't relaxed in that state. For F as an interstitial, at the interface: the final single point at its highest point along [001] is magnetic, which lowers it by 0.10 eV in r²SCAN, and it wasn't relaxed in that state. The clean interface already has Ru on sites of the crystal's Al (2.4 to 2.6 Å from the plane). Sites here are named by their atoms in the clean cell. So a guest or vacancy in such an atom's place is really on the other sublattice, and its binding includes that antisite's removal, while the other element in its place restores the crystal's order.", "r²SCAN": -5.14, "PBEsol": -5.07, "RPBE": -4.93}, {"member": "coincidence interface of RuAl(110) with Si-terminated 3C-SiC(111)", "r²SCAN": -3.1, "PBEsol": -2.93, "RPBE": -2.88}, {"member": "coincidence interface of RuAl(110) with Ta-terminated WC-type TaN(0001)", "r²SCAN": -2.07, "PBEsol": -2.09, "RPBE": -1.97}, {"member": "coincidence interface of RuAl(110) with Ti-terminated TiN(111)", "r²SCAN": -3.17, "PBEsol": -3.15, "RPBE": -2.95}], "agreement": {"margin": 0.05, "all methods": {"on_each_member's_sign": {"agree": 5, "disagree": 0}, "on_each_pair's_order": {"agree": 10, "disagree": 0}}, "PBEsol against r²SCAN": {"on_each_member's_sign": {"agree": 5, "disagree": 0}, "on_each_pair's_order": {"agree": 10, "disagree": 0}, "mean_difference": 0.012, "mean_absolute_difference_as_percent_of_the_mean_size": 3.0, "mean_absolute_difference_in_changes_between_members_as_percent_of_their_mean_size": 9.9}, "RPBE against r²SCAN": {"on_each_member's_sign": {"agree": 5, "disagree": 0}, "on_each_pair's_order": {"agree": 10, "disagree": 0}, "mean_difference": 0.154, "mean_absolute_difference_as_percent_of_the_mean_size": 5.1, "mean_absolute_difference_in_changes_between_members_as_percent_of_their_mean_size": 6.5}}}, {"quantity": "migration barrier in the easiest direction less the perfect crystal's, in eV", "methods_and_checks": ["r²SCAN forms and saddles in the DFT code, from a learned potential's search, with the other methods as single points on those structures, scaled to their own lattices. They're at 0 K, with one defect in a small periodic cell. Each migration barrier counts from the lowest state in its own cell, so an interface that binds the mover can have a higher one than the crystal and still carry more. A migration barrier leaves out the cost of forming the defect. Antisites weren't sought beside a guest, while one of the host's own defects stands for any small group that was found with that atom less or more. Guests weren't tried inside the liner or cap. This sort missed its lab check, of activation energies along wires' interfaces. Differences between liners or caps were off by 0.39 eV, or 128% of their measured size. Real liners and caps are often amorphous, and ours are crystals."], "members": [{"member": "coincidence interface of RuAl(110) with N-terminated TiN(111)", "note": "For F as an interstitial, at the interface: the host can rebuild around it into a structure that is 1.37 eV lower in r²SCAN, at the relaxations' settings. That was set aside, so its forms here are only metastable, and a route through rebuilt ones might have a lower top. For F as an interstitial, at the interface: its lowest form also has Ru of the clean cell over 0.7 Å from any site, as when the guest pushes an atom aside or takes its place, or the other material flexes.", "r²SCAN": 1.28, "PBEsol": 1.32, "RPBE": 1.25}, {"member": "coincidence interface of RuAl(110) with O-terminated α-quartz SiO2(0001)", "note": "For F as an interstitial, at the interface: in r²SCAN, the cell without the defect is magnetic, which may be an artefact. For F as an interstitial, at the interface: the final single point at its lowest form is magnetic, which lowers it by 0.13 eV in r²SCAN, and it wasn't relaxed in that state. For F as an interstitial, at the interface: the final single point at its highest point along [001] is magnetic, which lowers it by 0.10 eV in r²SCAN, and it wasn't relaxed in that state. The clean interface already has Ru on sites of the crystal's Al (2.4 to 2.6 Å from the plane). Sites here are named by their atoms in the clean cell. So a guest or vacancy in such an atom's place is really on the other sublattice, and its binding includes that antisite's removal, while the other element in its place restores the crystal's order.", "r²SCAN": 1.64, "PBEsol": 1.69, "RPBE": 1.53}, {"member": "coincidence interface of RuAl(110) with Si-terminated 3C-SiC(111)", "r²SCAN": 1.8, "PBEsol": 1.56, "RPBE": 1.49}, {"member": "coincidence interface of RuAl(110) with Ta-terminated WC-type TaN(0001)", "r²SCAN": 1.4, "PBEsol": 1.26, "RPBE": 1.3}, {"member": "coincidence interface of RuAl(110) with Ti-terminated TiN(111)", "r²SCAN": 1.6, "PBEsol": 1.4, "RPBE": 1.4}], "agreement": {"margin": 0.05, "all methods": {"on_each_member's_sign": {"agree": 5, "disagree": 0}, "on_each_pair's_order": {"agree": 7, "disagree": 2, "too_close_to_tell": 1}}, "PBEsol against r²SCAN": {"on_each_member's_sign": {"agree": 5, "disagree": 0}, "on_each_pair's_order": {"agree": 7, "disagree": 2, "too_close_to_tell": 1}, "mean_difference": -0.098, "mean_absolute_difference_as_percent_of_the_mean_size": 8.7, "mean_absolute_difference_in_changes_between_members_as_percent_of_their_mean_size": 64.1}, "RPBE against r²SCAN": {"on_each_member's_sign": {"agree": 5, "disagree": 0}, "on_each_pair's_order": {"agree": 7, "disagree": 0, "too_close_to_tell": 3}, "mean_difference": -0.15, "mean_absolute_difference_as_percent_of_the_mean_size": 9.7, "mean_absolute_difference_in_changes_between_members_as_percent_of_their_mean_size": 51.6}}}, {"quantity": "activation energy of that mover's dilute flux in the easiest direction less the perfect crystal's, in eV (with the segregation energy counted)", "methods_and_checks": ["r²SCAN forms and saddles in the DFT code, from a learned potential's search, with the other methods as single points on those structures, scaled to their own lattices. They're at 0 K, with one defect in a small periodic cell. Each migration barrier counts from the lowest state in its own cell, so an interface that binds the mover can have a higher one than the crystal and still carry more. A migration barrier leaves out the cost of forming the defect. Antisites weren't sought beside a guest, while one of the host's own defects stands for any small group that was found with that atom less or more. Guests weren't tried inside the liner or cap. This sort missed its lab check, of activation energies along wires' interfaces. Differences between liners or caps were off by 0.39 eV, or 128% of their measured size. Real liners and caps are often amorphous, and ours are crystals."], "members": [{"member": "coincidence interface of RuAl(110) with N-terminated TiN(111)", "note": "For F as an interstitial, at the interface: the host can rebuild around it into a structure that is 1.37 eV lower in r²SCAN, at the relaxations' settings. That was set aside, so its forms here are only metastable, and a route through rebuilt ones might have a lower top. For F as an interstitial, at the interface: its lowest form also has Ru of the clean cell over 0.7 Å from any site, as when the guest pushes an atom aside or takes its place, or the other material flexes.", "r²SCAN": -0.43, "PBEsol": -0.57, "RPBE": -0.43}, {"member": "coincidence interface of RuAl(110) with O-terminated α-quartz SiO2(0001)", "note": "For F as an interstitial, at the interface: in r²SCAN, the cell without the defect is magnetic, which may be an artefact. For F as an interstitial, at the interface: the final single point at its lowest form is magnetic, which lowers it by 0.13 eV in r²SCAN, and it wasn't relaxed in that state. For F as an interstitial, at the interface: the final single point at its highest point along [001] is magnetic, which lowers it by 0.10 eV in r²SCAN, and it wasn't relaxed in that state. The clean interface already has Ru on sites of the crystal's Al (2.4 to 2.6 Å from the plane). Sites here are named by their atoms in the clean cell. So a guest or vacancy in such an atom's place is really on the other sublattice, and its binding includes that antisite's removal, while the other element in its place restores the crystal's order.", "r²SCAN": -3.5, "PBEsol": -3.38, "RPBE": -3.4}, {"member": "coincidence interface of RuAl(110) with Si-terminated 3C-SiC(111)", "r²SCAN": -1.31, "PBEsol": -1.36, "RPBE": -1.39}, {"member": "coincidence interface of RuAl(110) with Ta-terminated WC-type TaN(0001)", "r²SCAN": -0.67, "PBEsol": -0.83, "RPBE": -0.66}, {"member": "coincidence interface of RuAl(110) with Ti-terminated TiN(111)", "r²SCAN": -1.57, "PBEsol": -1.75, "RPBE": -1.55}], "agreement": {"margin": 0.05, "all methods": {"on_each_member's_sign": {"agree": 5, "disagree": 0}, "on_each_pair's_order": {"agree": 10, "disagree": 0}}, "PBEsol against r²SCAN": {"on_each_member's_sign": {"agree": 5, "disagree": 0}, "on_each_pair's_order": {"agree": 10, "disagree": 0}, "mean_difference": -0.082, "mean_absolute_difference_as_percent_of_the_mean_size": 8.7, "mean_absolute_difference_in_changes_between_members_as_percent_of_their_mean_size": 10.1}, "RPBE against r²SCAN": {"on_each_member's_sign": {"agree": 5, "disagree": 0}, "on_each_pair's_order": {"agree": 10, "disagree": 0}, "mean_difference": 0.01, "mean_absolute_difference_as_percent_of_the_mean_size": 2.8, "mean_absolute_difference_in_changes_between_members_as_percent_of_their_mean_size": 5.4}}}]}